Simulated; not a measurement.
{"material": "P6₃cm GdInO₃(10-10) on I-42d MgGeP₂(001)", "family": "junctions of semiconductors and insulators", "design": {"substrate": "MgGeP2", "film": "GdInO3", "fit": 1}, "method": "One abrupt interface between two stoichiometric slabs in vacuum, at 0 K, with the film strained to the substrate. Indices are on the axes of each space group's standard setting. Each crystal was relaxed beforehand in r²SCAN+rVV10 in VASP. The learned potential PET-MAD ranked its faces and endings, and with D3 chose the arrangement, and but for magnetic metals and some other magnets set the film's thinning and inner displacements and each slab's far face, which DFT holds as they are. r²SCAN+rVV10 in our DFT code (PAW, 480 eV, dipole correction) relaxed up to 6 Å on each side of the interface, and the same atoms of each slab alone, for up to three pairs of endings. The values are those of the pair with the highest work of separation less the cost of its two cuts, which is the potential's less what the bare slabs gain in DFT. Band edges are those of the unstrained bulk crystals in HSE06, plus any spin–orbit shift from r²SCAN in VASP, lined up by the atoms' potentials in each slab's middle, and followed to the interface along any field there.", "check_against_measurements": {"summary": "The valence offsets were compared with published measurements on 103 pairs, whatever face was measured, and the conduction offsets on 40, many of them derived from measured gaps. They were 0.91 and 0.93 eV off (root mean square). Half of the valence offsets were within 0.38 eV, but 19 missed by over 1 eV, and the worst by 3.9 eV. Sorted afterwards, those with a face that is said to be made neutral by a partly filled plane, or with a warning of a field, did no better than predicting no change, and those with a gap of over 6 eV were about 1.2 eV off. The work and the dipole are unchecked. About a fifth of the library was added after this comparison: most of its magnets, ordered alloys and semimetals, every crystal of over 24 atoms, and those with Pr, Nd or a noble gas.", "properties": {"valence offset": {"bar": "missed, with a mean error in a change of 0.92 eV, against a bar of 0.35 and 1.76 for predicting no change", "least_change_taken_as_resolved": "0.95 eV"}, "conduction offset": {"bar": "missed, with a mean error in a change of 0.70 eV, against a bar of 0.35 and 1.42 for predicting no change", "least_change_taken_as_resolved": "0.95 eV"}}}, "known_limit": "Where our DFT code holds a lanthanide's 4f shell in the core, it uses pslibrary's PAW files with an added f projector. That projector was set by agreement with VASP, so a repeat in VASP isn't wholly independent. Our DFT code often warns that a k-mesh, which is shifted off Γ, lacks the crystal's symmetry. For 107 bulk crystals with that warning, the HSE06 gaps were within 0.1 eV of VASP's. Its effect on the slabs is untested.", "warnings": ["The 4f electrons of Gd are held in the core, as for a trivalent atom, by pslibrary's PAW files with an added f projector that was set by agreement with VASP.", "Only those faces of GdInO₃ that have small cells were tried, so it may have one of lower energy.", "Nothing tests how far the two crystals would react in time, or whether this interface could be grown. Other faces, endings or oxygen contents can give very different values."], "caution": "Some of these results are doubtful; see the notes after them.", "substrate": {"formula": "MgGeP2", "space_group": "I-42d", "lattice_lengths_A": [5.746, 5.746, 10.588], "face": "(001)", "cells_in_the_ending": 1, "outer_planes_before_relaxing": "P, MgGe at 1.3 Å, P₂ at 2.6 Å (the cut goes through a plane of P₂, and leaves it partly filled, with P)", "on_the_relaxed_bare_face": "each element's outermost atom lies at a depth of 0.0 Å for P, 1.0 Å for Mg and 1.5 Å for Ge", "hse06_gap_eV": 2.09, "r2scan_rvv10_gap_without_spin_orbit_coupling_eV": 1.67, "spin_orbit_coupling_included": true, "bare_ionisation_energy_eV": 5.66, "bare_electron_affinity_eV": 3.57}, "film": {"formula": "GdInO3", "space_group": "P6_3cm", "lattice_lengths_A": [6.323, 6.323, 12.297], "face": "(10-10)", "cells_in_the_ending": 1, "outer_planes_before_relaxing": "Gd₂In₂O₄, O₂ at 0.3 Å, Gd₂In₂O₆ at 2.0 Å", "on_the_relaxed_bare_face": "each element's outermost atom lies at a depth of 0.0 Å for O, 0.2 Å for In and 0.2 Å for Gd", "note": "The lattice lengths are the unstrained crystal's, and the bare levels the strained film's.", "hse06_gap_eV": 3.54, "r2scan_rvv10_gap_without_spin_orbit_coupling_eV": 2.57, "spin_orbit_coupling_included": true, "bare_ionisation_energy_eV": 6.4, "bare_electron_affinity_eV": 2.86}, "fit": "2 cells of GdInO₃(10-10) on 5 of MgGeP₂(001), with [1-210] along [120], in 165.1 Å² and 380 atoms; the film is strained by +4.5% and +1.6% in the plane and −2.3% along its normal", "values": {"valence_offset_eV": -2.43, "conduction_offset_eV": -0.98, "work_of_separation_J_per_m2": 1.27, "shortest_distance_across_A": 1.61, "interface_dipole_eV": -1.69, "alignment": "staggered (type II), with the lower conduction edge in GdInO₃ and the higher valence edge in MgGeP₂"}, "standard_errors": {}, "definitions": {"valence_offset_eV": "The film's valence edge less the substrate's.", "conduction_offset_eV": "The film's conduction edge less the substrate's.", "work_of_separation_J_per_m2": "The energy to part the interface into two relaxed slabs, with the film still strained.", "shortest_distance_across_A": "The shortest distance between an atom of the substrate and one of the film.", "interface_dipole_eV": "How far joining raises the film's levels against the substrate's, from where a common vacuum level puts them."}, "search": ["the learned potential PET-MAD, with D3's dispersion, relaxed 126 placings of 3 pairs of endings, and has a work of separation of 1.34 J/m² for this one", "MgGeP₂ ends, before relaxing and in one cell of its face, in P, MgGe at 1.3 Å, P₂ at 2.6 Å (the cut goes through a plane of P₂, and leaves it partly filled, with P)", "GdInO₃ ends, before relaxing and in one cell of its face, in Gd₂In₂O₄, O₂ at 0.3 Å, Gd₂In₂O₆ at 2.0 Å", "the potential has no spin, and was given Y in place of Gd"], "other_endings": ["in the same DFT with GdInO₃ ending in Gd₂In₂O₆, Gd₂In₂O₄ at 1.8 Å, O₂ at 2.0 Å, which ranks 0.04 J/m² behind: valence offset −1.61 eV, conduction offset −0.15 eV, dipole −0.89 eV and work of separation 1.21 J/m², with a bare ionisation energy of 6.37 eV for GdInO₃ and O–P nearest across (its joined cell's furthest atom, of Mg, moved 3.35 Å; less sure, for a rearranged joined cell, a rearranged bare slab and the start of a reaction or of mixing)", "in the same DFT with GdInO₃ ending in Gd₂In₂O₄, O₂ at 0.3 Å, Gd₂In₂O₄ at 1.9 Å, O₂ at 2.1 Å, which ranks 0.09 J/m² behind: valence offset −1.82 eV, conduction offset −0.36 eV, dipole −1.13 eV and work of separation 1.15 J/m², with a bare ionisation energy of 6.34 eV for GdInO₃ and O–P nearest across (its joined cell's furthest atom, of P, moved 1.94 Å; less sure, for a rearranged joined cell and a rearranged bare slab)"], "bonding": "shortest distance across 1.61 Å (O–P, the film's atom first); contacts within 1.17 times their covalent radii and 0.7 Å of both atoms' shortest: O–P 1.8 per nm² at 1.61–1.72 Å, O–Mg 3.6 per nm² at 1.91–2.15 Å, In–P 1.2 per nm² at 2.50–2.55 Å, In–Ge 1.2 per nm² at 2.74–3.05 Å, Gd–Ge 0.6 per nm² at 3.43 Å", "structure": {"cell_A": [[5.746, 11.491, 0.0], [-11.491, 5.746, 0.0], [0.0, 0.0, 53.76]], "symbols": "P Mg Ge P P Mg Ge P P Mg Ge P P Mg Ge P P Mg Ge P P Mg Ge P P Mg Ge P P Mg Ge P P Mg Ge P P Mg Ge P P Mg Ge P P Mg Ge P P Mg Ge P P Mg Ge P P Mg Ge P P Mg Ge P P Mg Ge P P Mg Ge P P Mg Ge P P Mg Ge P P Mg Ge P P Mg Ge P P Mg Ge P P Mg Ge P P Mg Ge P P Mg Ge P P Mg Ge P P Mg Ge P P Mg Ge P P Mg Ge P P Mg Ge P P Mg Ge P P Mg Ge P P Mg Ge P P Mg Ge P O O Gd Gd In In O O O O Gd Gd In In O O O O O O O O Gd Gd O O In In O O O O In In Gd Gd O O O O Gd Gd In In O O O O O O O O Gd Gd In In O O O O O O In In Gd Gd O O O O Gd Gd In In O O O O O O O O Gd Gd O O In In O O O O In In Gd Gd O O O O Gd Gd In In O O O O O O O O Gd Gd O O In In O O O O Gd Gd In In O O O O Gd Gd In In O O O O O O O O Gd Gd O O In In O O O O In In Gd Gd O O O O Gd Gd In In O O O O O O O O Gd Gd In In O O O O O O In In Gd Gd O O O O Gd Gd In In O O O O O O O O Gd Gd O O In In O O O O In In Gd Gd O O O O Gd Gd In In O O O O O O O O Gd Gd O O In In O O", "substrate_atoms": 140, "positions_from_the_learned_potential_A": [[-3.96, 10.77, 7.16], [-3.16, 8.8, 8.45], [-5.31, 5.41, 8.8], [-4.48, 7.23, 9.94], [-1.27, 9.96, 9.84], [-2.8, 5.75, 11.19], [-5.76, 8.61, 11.3], [-1.44, 7.34, 12.6], [-4.28, 9.91, 12.55], [-5.75, 5.75, 13.9], [-2.87, 8.62, 13.9], [-1.61, 10.06, 15.22], [-4.14, 7.18, 15.22], [-5.75, 8.62, 16.55], [-2.87, 5.75, 16.55], [-4.31, 10.23, 17.87], [-1.44, 7.01, 17.87], [-2.87, 8.62, 19.19], [-5.75, 5.75, 19.19], [-4.37, 7.13, 20.42], [-1.28, 10.04, 20.46], [-2.9, 5.62, 21.89], [-5.66, 8.67, 21.52], [-1.51, 7.33, 23.14], [-4.48, 10.01, 23.03], [-6.02, 5.99, 24.36], [-3.23, 8.48, 24.11], [-4.01, 6.99, 25.69], [-9.71, 5.03, 7.16], [-3.16, 14.55, 8.45], [-5.31, 11.16, 8.8], [-4.48, 12.97, 9.94], [-7.01, 4.21, 9.84], [-2.8, 11.5, 11.19], [-5.76, 14.36, 11.3], [-1.44, 13.09, 12.6], [-4.28, 15.65, 12.55], [-5.75, 11.49, 13.9], [-2.87, 14.36, 13.9], [-7.36, 4.31, 15.22], [-4.14, 12.93, 15.22], [-5.75, 14.36, 16.55], [-2.87, 11.49, 16.55], [-4.31, 15.97, 17.87], [-1.44, 12.75, 17.87], [-2.87, 14.36, 19.19], [-5.75, 11.49, 19.19], [-4.47, 12.94, 20.5], [-6.99, 4.26, 20.53], [-2.82, 11.48, 21.81], [-5.81, 14.29, 21.85], [-1.32, 13.03, 23.23], [-4.51, 15.7, 23.25], [-6.06, 11.05, 24.86], [-3.29, 13.94, 23.82], [-4.0, 12.46, 25.37], [1.78, 5.03, 7.16], [-8.91, 8.8, 8.45], [-5.31, 16.91, 8.8], [-10.22, 7.23, 9.94], [-7.01, 9.96, 9.84], [-8.55, 5.75, 11.19], [-0.02, 2.87, 11.3], [-7.18, 7.34, 12.6], [1.46, 4.16, 12.55], [-11.49, 5.75, 13.9], [-8.62, 8.62, 13.9], [-7.36, 10.06, 15.22], [-9.88, 7.18, 15.22], [0.0, 2.87, 16.55], [-8.62, 5.75, 16.55], [1.44, 4.48, 17.87], [-7.18, 7.01, 17.87], [-8.62, 8.62, 19.19], [-11.49, 5.75, 19.19], [-10.26, 7.21, 20.52], [-7.07, 10.13, 20.47], [-8.75, 5.65, 21.78], [0.01, 2.87, 21.98], [-7.13, 7.38, 22.63], [1.41, 4.15, 23.44], [1.22, 2.99, 25.75], [-7.96, 8.94, 24.05], [-8.34, 6.91, 25.46], [1.78, 10.77, 7.16], [2.58, 8.8, 8.45], [0.43, 5.41, 8.8], [1.27, 7.23, 9.94], [4.48, 9.96, 9.84], [-8.55, 11.5, 11.19], [-0.02, 8.61, 11.3], [-7.18, 13.09, 12.6], [1.46, 9.91, 12.55], [0.0, 5.75, 13.9], [2.87, 8.62, 13.9], [4.14, 10.06, 15.22], [1.61, 7.18, 15.22], [0.0, 8.62, 16.55], [-8.62, 11.49, 16.55], [1.44, 10.23, 17.87], [-7.18, 12.75, 17.87], [2.87, 8.62, 19.19], [0.0, 5.75, 19.19], [1.25, 7.19, 20.52], [4.43, 10.06, 20.56], [2.77, 5.78, 22.0], [-0.02, 8.65, 21.81], [-7.2, 13.07, 23.27], [1.11, 9.89, 23.39], [-0.07, 7.51, 25.19], [3.43, 9.39, 24.04], [2.18, 8.46, 25.72], [-3.96, 5.03, 7.16], [-3.16, 3.06, 8.45], [0.43, 11.16, 8.8], [1.27, 12.97, 9.94], [-1.27, 4.21, 9.84], [2.94, 11.5, 11.19], [-0.02, 14.36, 11.3], [-1.44, 1.6, 12.6], [-4.28, 4.16, 12.55], [0.0, 11.49, 13.9], [-2.87, 2.87, 13.9], [-1.61, 4.31, 15.22], [1.61, 12.93, 15.22], [-5.75, 2.87, 16.55], [2.87, 11.49, 16.55], [-4.31, 4.48, 17.87], [-1.44, 1.26, 17.87], [-2.87, 2.87, 19.19], [0.0, 11.49, 19.19], [1.34, 12.87, 20.57], [-1.23, 4.27, 20.55], [2.87, 11.44, 22.15], [0.06, 14.32, 21.84], [-1.27, 1.53, 23.4], [-4.44, 4.16, 23.29], [-1.45, 12.33, 25.8], [-2.86, 2.84, 24.43], [1.56, 12.79, 25.77], [1.07, 5.39, 46.58], [-3.35, 10.91, 46.58], [-4.13, 6.0, 46.35], [-9.83, 8.96, 46.35], [-0.72, 6.4, 46.41], [-5.23, 11.74, 46.41], [-2.1, 4.83, 46.6], [-7.68, 8.03, 46.6], [-2.43, 7.58, 46.4], [-7.2, 12.39, 46.4], [2.57, 6.29, 44.88], [-3.18, 9.17, 44.89], [-6.73, 8.63, 44.87], [0.87, 9.46, 44.87], [-5.46, 10.29, 44.81], [0.3, 7.44, 44.81], [-8.67, 9.75, 44.71], [-1.19, 10.33, 44.71], [-4.87, 7.48, 44.86], [2.9, 8.65, 44.86], [-7.31, 12.38, 43.17], [-2.48, 7.67, 43.17], [4.37, 8.97, 42.99], [-1.37, 11.86, 43.0], [-4.64, 13.48, 43.09], [1.12, 10.62, 43.09], [-5.33, 11.47, 43.04], [-0.56, 6.64, 43.04], [-3.39, 10.56, 42.9], [1.33, 5.63, 42.9], [2.76, 8.48, 41.43], [-4.83, 7.67, 41.43], [0.88, 9.54, 41.3], [-6.79, 8.58, 41.29], [-2.79, 8.98, 41.3], [2.95, 6.09, 41.3], [-0.35, 7.81, 41.3], [-6.13, 10.61, 41.29], [-1.04, 10.59, 41.16], [-8.76, 9.51, 41.16], [3.99, 9.16, 39.51], [-1.76, 12.03, 39.51], [-5.35, 11.45, 39.51], [-0.55, 6.67, 39.51], [-4.06, 13.15, 39.51], [1.71, 10.35, 39.51], [-7.23, 12.58, 39.51], [-2.57, 7.51, 39.51], [-3.5, 10.34, 39.51], [1.42, 5.81, 39.51], [-8.76, 9.51, 37.86], [-1.04, 10.59, 37.86], [2.95, 6.09, 37.73], [-2.79, 8.98, 37.73], [-6.78, 8.58, 37.73], [0.88, 9.54, 37.73], [-6.14, 10.61, 37.73], [-0.35, 7.81, 37.73], [-4.83, 7.67, 37.6], [2.76, 8.48, 37.6], [1.32, 5.6, 36.08], [-3.4, 10.54, 36.08], [-0.56, 6.67, 35.95], [-5.35, 11.46, 35.94], [-4.22, 6.11, 35.95], [1.52, 3.22, 35.95], [-1.79, 4.93, 35.95], [-7.57, 7.74, 35.94], [-2.48, 7.71, 35.81], [-7.32, 12.38, 35.81], [2.55, 6.29, 34.16], [-3.2, 9.16, 34.16], [-6.79, 8.58, 34.16], [0.88, 9.54, 34.16], [-5.5, 10.28, 34.16], [0.28, 7.47, 34.16], [-8.66, 9.71, 34.16], [-1.13, 10.38, 34.16], [-4.93, 7.46, 34.16], [2.86, 8.69, 34.16], [-7.32, 12.38, 32.51], [-2.48, 7.71, 32.51], [4.39, 8.96, 32.38], [-1.35, 11.85, 32.38], [-4.7, 13.48, 32.38], [1.08, 10.68, 32.38], [-5.35, 11.46, 32.38], [-0.56, 6.67, 32.38], [-3.4, 10.54, 32.25], [1.32, 5.6, 32.25], [2.75, 8.5, 30.73], [-4.83, 7.66, 30.76], [0.87, 9.52, 30.56], [-6.79, 8.58, 30.6], [-2.83, 8.98, 30.68], [2.91, 6.11, 30.71], [-0.34, 7.77, 30.57], [-6.01, 10.53, 30.59], [-1.06, 10.55, 30.44], [-8.77, 9.52, 30.45], [1.0, 3.4, 28.89], [-4.61, 6.26, 28.9], [-5.33, 11.36, 28.73], [-0.59, 6.67, 28.74], [-6.91, 7.45, 28.81], [-1.16, 4.59, 28.72], [-7.18, 12.45, 28.96], [-2.63, 7.5, 28.91], [-3.45, 10.33, 28.76], [1.42, 5.85, 28.86], [-9.08, 9.56, 27.13], [-1.14, 10.77, 26.98], [-8.44, 11.65, 27.39], [-2.58, 8.95, 27.25], [-6.37, 10.58, 26.91], [-0.68, 7.78, 26.98], [-7.09, 8.52, 26.95], [0.88, 10.34, 26.7], [-4.76, 7.9, 26.9], [2.98, 8.07, 27.07], [3.95, 11.13, 46.58], [-6.22, 5.16, 46.58], [-1.26, 11.74, 46.35], [-6.96, 14.71, 46.35], [2.15, 12.14, 46.41], [-8.11, 5.99, 46.41], [0.78, 10.57, 46.6], [-4.81, 13.78, 46.6], [0.45, 13.32, 46.4], [-10.07, 6.65, 46.4], [-0.31, 0.55, 44.88], [-6.05, 3.42, 44.89], [-3.86, 14.38, 44.87], [-2.01, 3.71, 44.87], [-8.33, 4.54, 44.81], [-2.57, 1.7, 44.81], [-5.79, 15.5, 44.71], [-4.06, 4.59, 44.71], [-2.0, 13.23, 44.86], [0.03, 2.91, 44.86], [-10.18, 6.64, 43.17], [0.39, 13.42, 43.17], [1.5, 3.23, 42.99], [-4.24, 6.12, 43.0], [-7.51, 7.73, 43.09], [-1.75, 4.88, 43.09], [-8.2, 5.72, 43.04], [2.31, 12.39, 43.04], [-6.27, 4.81, 42.9], [4.2, 11.38, 42.9], [-0.12, 2.73, 41.43], [-1.96, 13.42, 41.43], [-2.0, 3.8, 41.3], [-3.91, 14.33, 41.29], [-5.66, 3.23, 41.3], [0.08, 0.34, 41.3], [-3.23, 2.06, 41.3], [-9.01, 4.87, 41.29], [-3.91, 4.84, 41.16], [-5.88, 15.25, 41.16], [1.12, 3.42, 39.51], [-4.63, 6.29, 39.51], [-8.22, 5.71, 39.51], [2.32, 12.41, 39.51], [-6.94, 7.41, 39.51], [-1.16, 4.6, 39.51], [-10.1, 6.84, 39.51], [0.3, 13.26, 39.51], [-6.37, 4.59, 39.51], [4.3, 11.56, 39.51], [-5.88, 15.25, 37.86], [-3.91, 4.84, 37.86], [0.08, 0.34, 37.73], [-5.66, 3.23, 37.73], [-3.91, 14.33, 37.73], [-2.0, 3.8, 37.73], [-9.01, 4.87, 37.73], [-3.22, 2.06, 37.73], [-1.96, 13.42, 37.6], [-0.12, 2.73, 37.6], [4.19, 11.35, 36.08], [-6.27, 4.8, 36.08], [2.31, 12.42, 35.95], [-8.22, 5.71, 35.94], [-1.35, 11.85, 35.95], [4.39, 8.96, 35.95], [1.08, 10.68, 35.95], [-4.7, 13.48, 35.94], [0.4, 13.46, 35.81], [-10.19, 6.63, 35.81], [-0.32, 0.54, 34.16], [-6.07, 3.42, 34.16], [-3.91, 14.33, 34.16], [-1.99, 3.79, 34.16], [-8.37, 4.54, 34.16], [-2.6, 1.73, 34.16], [-5.79, 15.46, 34.16], [-4.0, 4.64, 34.16], [-2.06, 13.21, 34.16], [-0.01, 2.94, 34.16], [-10.19, 6.64, 32.51], [0.39, 13.46, 32.51], [1.52, 3.22, 32.38], [-4.22, 6.11, 32.38], [-7.57, 7.74, 32.38], [-1.79, 4.93, 32.38], [-8.22, 5.71, 32.38], [2.31, 12.42, 32.38], [-6.27, 4.8, 32.25], [4.19, 11.35, 32.25], [-0.14, 2.78, 30.77], [-1.97, 13.45, 30.78], [-1.99, 3.85, 30.57], [-3.93, 14.34, 30.61], [-5.66, 3.26, 30.73], [0.09, 0.33, 30.68], [-3.15, 2.08, 30.64], [-9.0, 4.86, 30.62], [-3.92, 4.83, 30.52], [-5.89, 15.24, 30.49], [4.08, 9.16, 28.82], [-1.81, 12.13, 28.93], [-8.2, 5.72, 28.83], [2.37, 12.32, 28.99], [-4.08, 13.09, 28.9], [1.71, 10.34, 28.74], [-10.1, 6.86, 28.93], [0.32, 13.18, 29.04], [-6.34, 4.64, 28.94], [4.36, 11.55, 28.84], [-5.9, 15.26, 27.31], [-3.92, 4.68, 27.48], [-11.19, 5.93, 27.25], [-5.55, 3.18, 27.45], [-9.18, 4.8, 27.29], [-3.44, 1.92, 27.19], [-4.01, 14.32, 27.09], [-2.09, 3.75, 26.87], [-1.77, 13.66, 27.19], [-0.21, 2.53, 26.97]], "relaxed_positions_A": [[-3.96, 10.77, 7.16], [-3.16, 8.8, 8.45], [-5.31, 5.41, 8.8], [-4.48, 7.23, 9.94], [-1.27, 9.96, 9.84], [-2.8, 5.75, 11.19], [-5.76, 8.61, 11.3], [-1.44, 7.34, 12.6], [-4.28, 9.91, 12.55], [-5.75, 5.75, 13.9], [-2.87, 8.62, 13.9], [-1.61, 10.06, 15.22], [-4.14, 7.18, 15.22], [-5.75, 8.62, 16.55], [-2.87, 5.75, 16.55], [-4.31, 10.23, 17.87], [-1.44, 7.01, 17.87], [-2.87, 8.62, 19.19], [-5.75, 5.75, 19.19], [-4.36, 7.12, 20.43], [-1.29, 10.05, 20.48], [-2.92, 5.6, 21.9], [-5.69, 8.64, 21.51], [-1.47, 7.33, 23.16], [-4.5, 10.0, 23.04], [-6.06, 5.97, 24.33], [-3.35, 8.31, 23.95], [-4.02, 6.95, 25.67], [-9.71, 5.03, 7.16], [-3.16, 14.55, 8.45], [-5.31, 11.16, 8.8], [-4.48, 12.97, 9.94], [-7.01, 4.21, 9.84], [-2.8, 11.5, 11.19], [-5.76, 14.36, 11.3], [-1.44, 13.09, 12.6], [-4.28, 15.65, 12.55], [-5.75, 11.49, 13.9], [-2.87, 14.36, 13.9], [-7.36, 4.31, 15.22], [-4.14, 12.93, 15.22], [-5.75, 14.36, 16.55], [-2.87, 11.49, 16.55], [-4.31, 15.97, 17.87], [-1.44, 12.75, 17.87], [-2.87, 14.36, 19.19], [-5.75, 11.49, 19.19], [-4.46, 12.93, 20.52], [-7.01, 4.27, 20.53], [-2.83, 11.48, 21.83], [-5.82, 14.27, 21.87], [-1.32, 13.04, 23.25], [-4.52, 15.69, 23.28], [-6.09, 11.01, 24.88], [-3.31, 13.91, 23.82], [-4.0, 12.41, 25.36], [1.78, 5.03, 7.16], [-8.91, 8.8, 8.45], [-5.31, 16.91, 8.8], [-10.22, 7.23, 9.94], [-7.01, 9.96, 9.84], [-8.55, 5.75, 11.19], [-0.02, 2.87, 11.3], [-7.18, 7.34, 12.6], [1.46, 4.16, 12.55], [-11.49, 5.75, 13.9], [-8.62, 8.62, 13.9], [-7.36, 10.06, 15.22], [-9.88, 7.18, 15.22], [0.0, 2.87, 16.55], [-8.62, 5.75, 16.55], [1.44, 4.48, 17.87], [-7.18, 7.01, 17.87], [-8.62, 8.62, 19.19], [-11.49, 5.75, 19.19], [-10.25, 7.21, 20.53], [-7.07, 10.14, 20.46], [-8.78, 5.62, 21.79], [-0.0, 2.86, 21.98], [-7.16, 7.38, 22.63], [1.4, 4.13, 23.44], [1.22, 2.99, 25.75], [-7.97, 8.92, 24.1], [-8.32, 6.86, 25.53], [1.78, 10.77, 7.16], [2.58, 8.8, 8.45], [0.43, 5.41, 8.8], [1.27, 7.23, 9.94], [4.48, 9.96, 9.84], [-8.55, 11.5, 11.19], [-0.02, 8.61, 11.3], [-7.18, 13.09, 12.6], [1.46, 9.91, 12.55], [0.0, 5.75, 13.9], [2.87, 8.62, 13.9], [4.14, 10.06, 15.22], [1.61, 7.18, 15.22], [0.0, 8.62, 16.55], [-8.62, 11.49, 16.55], [1.44, 10.23, 17.87], [-7.18, 12.75, 17.87], [2.87, 8.62, 19.19], [0.0, 5.75, 19.19], [1.27, 7.18, 20.53], [4.44, 10.05, 20.57], [2.78, 5.76, 22.0], [0.0, 8.66, 21.8], [-7.22, 13.05, 23.29], [1.12, 9.86, 23.4], [-0.01, 7.49, 25.2], [3.45, 9.39, 24.05], [2.21, 8.47, 25.76], [-3.96, 5.03, 7.16], [-3.16, 3.06, 8.45], [0.43, 11.16, 8.8], [1.27, 12.97, 9.94], [-1.27, 4.21, 9.84], [2.94, 11.5, 11.19], [-0.02, 14.36, 11.3], [-1.44, 1.6, 12.6], [-4.28, 4.16, 12.55], [0.0, 11.49, 13.9], [-2.87, 2.87, 13.9], [-1.61, 4.31, 15.22], [1.61, 12.93, 15.22], [-5.75, 2.87, 16.55], [2.87, 11.49, 16.55], [-4.31, 4.48, 17.87], [-1.44, 1.26, 17.87], [-2.87, 2.87, 19.19], [0.0, 11.49, 19.19], [1.33, 12.87, 20.56], [-1.24, 4.28, 20.56], [2.84, 11.43, 22.1], [0.04, 14.34, 21.82], [-1.3, 1.51, 23.36], [-4.46, 4.13, 23.33], [-1.45, 12.32, 25.78], [-2.84, 2.82, 24.45], [1.63, 12.77, 25.81], [1.09, 5.39, 46.65], [-3.33, 10.91, 46.65], [-4.12, 6.0, 46.42], [-9.82, 8.97, 46.42], [-0.71, 6.4, 46.49], [-5.22, 11.74, 46.49], [-2.08, 4.83, 46.67], [-7.66, 8.04, 46.67], [-2.41, 7.58, 46.47], [-7.19, 12.4, 46.47], [2.58, 6.3, 44.95], [-3.16, 9.17, 44.96], [-6.72, 8.64, 44.94], [0.88, 9.47, 44.94], [-5.44, 10.3, 44.88], [0.32, 7.45, 44.88], [-8.65, 9.76, 44.78], [-1.17, 10.34, 44.78], [-4.85, 7.49, 44.94], [2.92, 8.66, 44.93], [-7.29, 12.39, 43.25], [-2.47, 7.68, 43.24], [4.39, 8.98, 43.06], [-1.35, 11.87, 43.07], [-4.62, 13.48, 43.16], [1.14, 10.63, 43.17], [-5.31, 11.47, 43.11], [-0.54, 6.65, 43.11], [-3.38, 10.56, 42.97], [1.34, 5.63, 42.97], [2.77, 8.48, 41.5], [-4.82, 7.68, 41.5], [0.89, 9.55, 41.37], [-6.77, 8.59, 41.37], [-2.77, 8.98, 41.37], [2.97, 6.1, 41.37], [-0.34, 7.81, 41.37], [-6.12, 10.62, 41.37], [-1.03, 10.59, 41.24], [-8.74, 9.51, 41.24], [4.01, 9.17, 39.58], [-1.74, 12.04, 39.58], [-5.33, 11.46, 39.58], [-0.54, 6.67, 39.58], [-4.05, 13.16, 39.58], [1.73, 10.35, 39.58], [-7.21, 12.59, 39.58], [-2.55, 7.52, 39.58], [-3.48, 10.34, 39.58], [1.44, 5.82, 39.59], [-8.74, 9.51, 37.93], [-1.03, 10.59, 37.93], [2.97, 6.1, 37.8], [-2.77, 8.98, 37.8], [-6.77, 8.59, 37.8], [0.89, 9.55, 37.8], [-6.12, 10.62, 37.8], [-0.34, 7.81, 37.8], [-4.82, 7.67, 37.67], [2.77, 8.48, 37.67], [1.34, 5.61, 36.15], [-3.38, 10.55, 36.15], [-0.54, 6.68, 36.02], [-5.33, 11.46, 36.02], [-4.21, 6.11, 36.02], [1.53, 3.22, 36.02], [-1.77, 4.94, 36.02], [-7.56, 7.74, 36.02], [-2.46, 7.72, 35.89], [-7.31, 12.39, 35.89], [2.57, 6.3, 34.23], [-3.18, 9.17, 34.23], [-6.77, 8.59, 34.23], [0.9, 9.54, 34.23], [-5.49, 10.29, 34.23], [0.29, 7.48, 34.23], [-8.65, 9.72, 34.23], [-1.12, 10.39, 34.23], [-4.92, 7.47, 34.23], [2.87, 8.69, 34.24], [-7.31, 12.39, 32.58], [-2.46, 7.72, 32.58], [4.4, 8.97, 32.45], [-1.33, 11.86, 32.45], [-4.68, 13.49, 32.45], [1.1, 10.68, 32.45], [-5.33, 11.46, 32.45], [-0.54, 6.68, 32.45], [-3.38, 10.55, 32.32], [1.34, 5.61, 32.32], [2.74, 8.5, 30.81], [-4.82, 7.7, 30.84], [0.88, 9.52, 30.6], [-6.77, 8.59, 30.66], [-2.78, 8.97, 30.71], [2.96, 6.09, 30.73], [-0.37, 7.77, 30.62], [-6.05, 10.58, 30.65], [-1.02, 10.56, 30.5], [-8.75, 9.5, 30.5], [0.99, 3.42, 28.91], [-4.62, 6.29, 28.92], [-5.34, 11.36, 28.76], [-0.58, 6.67, 28.78], [-6.88, 7.46, 28.87], [-1.15, 4.59, 28.78], [-7.17, 12.46, 28.96], [-2.61, 7.51, 28.93], [-3.46, 10.32, 28.8], [1.43, 5.86, 28.89], [-9.1, 9.54, 27.14], [-1.14, 10.76, 26.99], [-8.45, 11.67, 27.34], [-2.59, 8.94, 27.23], [-6.37, 10.54, 26.96], [-0.7, 7.71, 26.97], [-7.13, 8.5, 27.0], [0.9, 10.35, 26.7], [-4.75, 7.87, 26.86], [3.02, 8.12, 27.11], [3.96, 11.14, 46.65], [-6.21, 5.17, 46.65], [-1.24, 11.75, 46.42], [-6.94, 14.71, 46.42], [2.17, 12.15, 46.49], [-8.09, 6.0, 46.49], [0.79, 10.58, 46.67], [-4.79, 13.79, 46.67], [0.46, 13.33, 46.47], [-10.06, 6.65, 46.47], [-0.29, 0.55, 44.95], [-6.04, 3.43, 44.96], [-3.85, 14.38, 44.94], [-1.99, 3.72, 44.94], [-8.31, 4.55, 44.88], [-2.56, 1.7, 44.88], [-5.78, 15.5, 44.78], [-4.05, 4.59, 44.78], [-1.98, 13.24, 44.94], [0.05, 2.91, 44.93], [-10.17, 6.64, 43.25], [0.4, 13.42, 43.24], [1.52, 3.23, 43.06], [-4.23, 6.12, 43.07], [-7.5, 7.74, 43.16], [-1.73, 4.88, 43.17], [-8.19, 5.73, 43.11], [2.33, 12.39, 43.11], [-6.25, 4.82, 42.97], [4.21, 11.38, 42.97], [-0.1, 2.74, 41.5], [-1.94, 13.42, 41.5], [-1.98, 3.8, 41.37], [-3.9, 14.33, 41.37], [-5.64, 3.24, 41.37], [0.1, 0.35, 41.37], [-3.21, 2.07, 41.37], [-8.99, 4.87, 41.37], [-3.9, 4.85, 41.24], [-5.87, 15.26, 41.24], [1.13, 3.42, 39.58], [-4.62, 6.29, 39.58], [-8.21, 5.71, 39.58], [2.33, 12.42, 39.58], [-6.92, 7.41, 39.58], [-1.14, 4.61, 39.58], [-10.09, 6.84, 39.58], [0.32, 13.26, 39.58], [-6.35, 4.59, 39.58], [4.31, 11.56, 39.59], [-5.87, 15.26, 37.93], [-3.9, 4.85, 37.93], [0.1, 0.35, 37.8], [-5.64, 3.24, 37.8], [-3.9, 14.33, 37.8], [-1.98, 3.8, 37.8], [-8.99, 4.87, 37.8], [-3.21, 2.06, 37.8], [-1.94, 13.42, 37.67], [-0.1, 2.74, 37.67], [4.21, 11.35, 36.15], [-6.25, 4.8, 36.15], [2.33, 12.42, 36.02], [-8.21, 5.72, 36.02], [-1.33, 11.86, 36.02], [4.4, 8.97, 36.02], [1.1, 10.68, 36.02], [-4.68, 13.49, 36.02], [0.41, 13.46, 35.89], [-10.18, 6.64, 35.89], [-0.3, 0.55, 34.23], [-6.05, 3.42, 34.23], [-3.9, 14.33, 34.23], [-1.98, 3.8, 34.23], [-8.36, 4.54, 34.23], [-2.58, 1.73, 34.23], [-5.78, 15.46, 34.23], [-3.99, 4.64, 34.23], [-2.04, 13.21, 34.23], [0.0, 2.94, 34.24], [-10.18, 6.64, 32.58], [0.41, 13.46, 32.58], [1.53, 3.22, 32.45], [-4.21, 6.11, 32.45], [-7.56, 7.74, 32.45], [-1.77, 4.94, 32.45], [-8.21, 5.72, 32.45], [2.33, 12.42, 32.45], [-6.25, 4.8, 32.32], [4.21, 11.36, 32.32], [-0.15, 2.77, 30.84], [-1.96, 13.47, 30.83], [-1.99, 3.85, 30.63], [-3.91, 14.34, 30.65], [-5.62, 3.25, 30.75], [0.13, 0.32, 30.71], [-3.2, 2.09, 30.7], [-9.01, 4.88, 30.69], [-3.89, 4.84, 30.57], [-5.87, 15.23, 30.55], [4.06, 9.18, 28.86], [-1.82, 12.13, 28.94], [-8.19, 5.72, 28.87], [2.38, 12.32, 29.03], [-4.07, 13.09, 28.93], [1.72, 10.34, 28.78], [-10.08, 6.87, 28.96], [0.32, 13.17, 29.05], [-6.34, 4.64, 28.97], [4.37, 11.57, 28.88], [-5.91, 15.25, 27.33], [-3.88, 4.69, 27.54], [-11.18, 5.92, 27.24], [-5.55, 3.19, 27.42], [-9.19, 4.74, 27.4], [-3.42, 1.94, 27.24], [-4.02, 14.28, 27.08], [-2.08, 3.75, 26.91], [-1.78, 13.64, 27.19], [-0.22, 2.56, 27.0]], "largest_force_eV_per_A": 0.074}, "notes_on_the_results": {"warnings": ["MgGeP₂'s bare levels, and so the dipole, are those of its partly filled plane, and may be far from a real surface's. So may the line-up, where the crystals hardly bond.", "The joined cell has rearranged, moving an atom of Mg in MgGeP₂ by 3.5 Å, and another search could end elsewhere.", "The crystals have begun to react or mix, and the values include that. These atoms have lost at least half of their shortest bonds to their own crystal, and are bonded to the other: 1 P of MgGeP₂ (from Mg to O), 1 O of GdInO₃ (from In to Mg) and 1 In of GdInO₃ (from O to P).", "Alone, the slab of MgGeP₂ has rearranged, moving an atom of P by 2.1 Å. Its bare levels are that slab's, and the work is measured against it."]}, "run_times": ["structure search with the learned potential PET-MAD and D3 (380 atoms): 2,162 s on 16 vCPUs (AMD EPYC).", "r²SCAN+rVV10 potentials and edges of a bulk crystal in our DFT code (8 atoms): 5 s on 16 vCPUs (AMD EPYC).", "HSE06 band edges of a bulk crystal in our DFT code (8 atoms): 10 s on 16 vCPUs (AMD EPYC).", "r²SCAN+rVV10 potentials and edges of a bulk crystal in our DFT code (30 atoms): 11 s on 16 vCPUs (AMD EPYC).", "HSE06 band edges of a bulk crystal in our DFT code (30 atoms): 59 s on 60 vCPUs (AMD EPYC).", "r²SCAN+rVV10 relaxation of a slab in our DFT code, 4 runs (380 atoms): 3,733 to 11,011 s each on 60 vCPUs (AMD EPYC, Intel Xeon).", "r²SCAN+rVV10 single point of a slab in our DFT code, 3 runs (380 atoms): 1,145 to 3,389 s each on 60 vCPUs (AMD EPYC, Intel Xeon).", "r²SCAN+rVV10 relaxation of a slab in our DFT code (140 atoms): 252 s on 16 vCPUs (AMD EPYC).", "r²SCAN+rVV10 single point of a slab in our DFT code (140 atoms): 112 s on 16 vCPUs (Intel Xeon).", "r²SCAN+rVV10 relaxation of a slab in our DFT code, 3 runs (240 atoms): 1,999 to 3,019 s each on 16 vCPUs (AMD EPYC, Intel Xeon).", "r²SCAN+rVV10 single point of a slab in our DFT code, 3 runs (240 atoms): 553 to 1,213 s each on 16 vCPUs (AMD EPYC, Intel Xeon)."]}